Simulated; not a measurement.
{"formula": "BaAlNbO5", "space_group": "C2/c", "property": "effective masses", "method": {"name": "r²SCAN without spin–orbit coupling or phonons, as the bare bands' conductivity masses, averaged over each edge's carriers at 300 K", "program": "The DFT code and BoltzTraP2 26.3.1", "known_error": "In our tests against HSE06 with spin–orbit coupling, r²SCAN's mean masses were 8% off for the electrons of 12 semiconductors and 13% off for the holes of nine, which were mostly too light."}, "notes": ["A carrier's mass is the harmonic mean over directions.", "The distance to the next band is the least at one k-point, among the states within 0.1 eV of the edge.", "Coordinates of k are in the reciprocal axes of the conventional cell.", "The remaining notes are on the crystal's structure and ground state.", "In a wide-gap oxide of Ti, V, Nb, Ta, Mo or W, the gap in r²SCAN is typically 0 to 15% below the measured edge of absorption, by our tests."], "values": {"electron_mass_mₑ": 1.9, "electron_masses_by_direction_mₑ": {"at 3° from c": 0.69, "at 3° from the normal to the bc plane": 11, "along b": 23}, "electron_density_of_states_mass_mₑ": 5.9, "effective_density_of_conduction_states_at_300_K_per_cm3": 3.6e+20, "conduction_bottom_at": "zone-boundary point k = (0.5, 0.5, 0)", "distance_to_the_next_conduction_band_eV": 0.02, "hole_mass_mₑ": 2.4, "hole_masses_by_direction_mₑ": {"at 6° from the normal to the bc plane": 1.2, "along b": 4.5, "at 6° from c": 4.5}, "hole_density_of_states_mass_mₑ": 4.4, "effective_density_of_valence_states_at_300_K_per_cm3": 2.4e+20, "valence_top_at": "near k = (0.46, 0.01, −0.13)", "distance_to_the_next_valence_band_eV": 0.07}, "structure": {"cell": {"a": 7.042, "b": 9.358, "c": 7.524, "beta": 114.39}, "sites": [["Ba", "4e", 0, 0.3321, 0.25], ["Al", "4e", 0, 0.6898, 0.25], ["Nb", "4a", 0, 0, 0], ["O", "4e", 0, 0.0556, 0.25], ["O", "8f", 0.0856, 0.1989, 0.605], ["O", "8f", 0.204, 0.4281, 0.8987]], "relaxed_in": "r²SCAN", "starting_structure": "a guess, made by putting other elements into a known structure and scaling its cell"}, "ground_state": {"method": "r²SCAN", "program": "dft", "energy_above_hull_meV_per_atom": 56, "magnetic_order": "none"}, "run_times": {"this_property": ["r²SCAN single point with band energies, 5 runs (16 atoms, 45 k-points): from 10 s (bands at 88 k-points) to 19 s (bands at 320 k-points) on 16 vCPUs (AMD EPYC), summing to 81 s.", "r²SCAN single point with band energies (16 atoms, 45 k-points, bands at 1 k-point): 13 s on 4 vCPUs (AMD EPYC).", "BoltzTraP2, band interpolation and Boltzmann transport (16 atoms, 8 bands, 606 irreducible k-points): 9 s on 4 vCPUs (Intel Xeon).", "Together these used 23 vCPU-minutes."]}}